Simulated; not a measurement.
{"reaction": "Ir(CH2CHCH2)(CO)3 + HCl → IrH(CH2CHCH2)Cl(CO)3", "what": "Oxidative addition in the gas: the metal inserts into the Cl–H bond of HCl.", "abbreviations": {"CH2CHCH2": "allyl"}, "about": "One reaction of two uncharged molecules in the gas. The first is a precursor for atomic layer or chemical vapour deposition, a fragment of one or the product of its earlier exchanges, and the other a co-reactant, etchant, by-product or radical that it may meet. Such reactions run where doses overlap, and are only analogues of those on a surface. The reaction was listed by rule, so the same pair may react faster in another way, and its molecules may never have been made. Each is taken as a monomer, though some, such as BH3 and many of Al's, dimerise. Formulas show which atoms are joined, and no multiple bonds.", "method": {"program": "PySCF 2.15.1, in Gaussian basis sets with density fitting. Elements beyond Kr have scalar-relativistic core potentials, and lighter ones no relativity.", "search": "The learned potential OrbMol-v2 searched each molecule's shapes, conformers and spins. It sought the path from random guesses with the bonds half made, and by drawing the free molecules together, and followed each saddle down on both sides. Isomers of one complex are taken to interconvert freely.", "structures": "The lowest few forms of each molecule and the lowest path's saddles were relaxed in ωB97X-D3(BJ), in def2-TZVP with def2-SVP on C and H. So were that path's intermediates, and the reactants' complex and the deepest one where the potential binds them by over 34 kJ/mol, in one whole spin. That functional also gave the harmonic vibrations (by finite differences), the dipoles, the Mayer bond orders and the Hirshfeld charges, whose free atoms are spherical, spin-restricted Hartree–Fock ones.", "energies": "Single points on those structures in def2-TZVPD, with no counterpoise correction. ωB97M-V is the main method, and each molecule has the spin that is lowest in it. Open shells are unrestricted, and so is a singlet saddle, pair's complex or molecule with a partly filled d shell, where ωB97X-D3(BJ) finds that lower. Those states were tested for stability only in that functional, from which the others start. The d⁰ molecules of Cr, Ru and Os were tested too, unless a doubt says otherwise, but are taken as open shells only where all four functionals prefer that by 8 kJ/mol or more, since exact exchange favours it. Other singlet molecules are restricted and untested. r²SCAN has no exact exchange, and usually puts barriers too low. Spin–orbit coupling is left out, but for the levels of free O, OH and halogen atoms, which are from separate first-order PBE0 runs in our DFT code.", "CCSD(T)": "On restricted Hartree–Fock orbitals with a frozen core, in def2-TZVPP, plus MP2's change on going to def2-QZVPP. It isn't extrapolated to a complete basis. Transition metals' outer s and p shells, and the d shells of Ga to Br and In to I, are correlated in these valence bases with no counterpoise correction, which overbinds their saddles and complexes (by up to 26 kJ/mol, or 39%, in a few tests in MP2).", "thermal_terms": "Ideal gases at 1 bar, of rigid rotors with unscaled harmonic vibrations, each in one conformer. The entropy of modes under about 100 cm⁻¹ is damped by Grimme's formula. All the methods share these terms.", "rates": "Transition-state theory from the free reactants over each saddle, with Eckart's tunnelling. That is in series with their meeting, as hard spheres 5 Å across, and with the products' parting, by detailed balance with such a meeting (or for a single product, with its falling apart at kT/h). They're forward rates, in the limit of high pressure, with any complex in a steady state. An error of 10 kJ/mol changes one eightfold at 300 °C. The shared entropies' error can be tenfold too, and isn't in the spread."}, "known_errors": ["Against measurements on small molecules, ωB97M-V missed three of our five marks. Its reaction enthalpies are off by 7 kJ/mol on average (8%) in 27 cases with no transition metal, which passed, and by 20 (24%) in 14 with one, which missed. Its 16 rates of abstraction are off threefold on average, which passed. Its 12 other rates are off twentyfold, and their changes between like cases by 106%, which missed. The worst are its only two of transition metals: Ti(NMe2)4 with NH3 is ten million times too slow, for no known reason, and Fe(CO)4 with H2, which changes spin, 20,000 times too fast. Its 20 activation energies are off by 7 kJ/mol (42%), which missed. In that order CCSD(T), which lacks that Ti case, is off by 6%, 16%, elevenfold, eightfold and 21%. Four more cases have no calculated rate. Nearly all the rates are of silanes and germanes, and none is of Mo, W, Ru, Rh or Ir, nor of an exchange between centres, a silylation, an addition to an oxo or a transfer of O.", "In 47 random cases with a rate, most of them small, a separate search from other random starts gave one over ten times higher in 1 (2%), by 300,000 times, and over ten times lower in 2.", "DFT refines only the potential's lowest saddle for a stage, unless that fails. "], "molecules": {"Ir(CH2CHCH2)(CO)3": {"spin": "singlet", "charges_e": ["Ir +0.07"], "dipole_D": 1.85, "symmetry_number": 1}, "HCl": {"spin": "singlet", "reacting_bonds": ["Cl–H 1.28 Å, order 0.99"], "charges_e": ["Cl -0.13"], "dipole_D": 1.26, "symmetry_number": 1}, "IrH(CH2CHCH2)Cl(CO)3": {"spin": "singlet", "reacting_bonds": ["Ir–Cl 2.43 Å, order 0.63", "Ir–H 1.59 Å, order 0.79"], "charges_e": ["Ir +0.12"], "dipole_D": 4.01, "symmetry_number": 1}}, "the_parted_bond_in_the_product": "Cl–H 4.02 Å, order 0.10", "reaction_enthalpy_at_298_K_kJ_mol": {"ωB97M-V": -30.4, "PW6B95-D3(BJ)": -16.6, "PBE0-D3(BJ)": -16.0, "r²SCAN-D4": -18.2, "CCSD(T)": -22.4, "range": "14.4 kJ/mol, 69% of their mean size", "signs": "agree"}, "of_which_zero_point_kJ_mol": 8.9, "reaction_entropy_at_298_K_J_mol_K": -128.4, "ωB97M-V_reaction_free_energy_at_1_bar_kJ_mol": {"100 °C": 18.1, "200 °C": 31.7, "300 °C": 45.4, "400 °C": 59.1}, "paths": [{"whole_spin": "singlet", "tries": 216, "path": "The lowest found. A lower one may exist.", "stages": [{"saddle_between": "the reactants' complex and the product, by descents on the potential, whose saddle is like this one", "imaginary_mode_cm-1": "707i", "enthalpy_over_the_free_reactants_at_298_K_kJ_mol": {"ωB97M-V": 99.5, "PW6B95-D3(BJ)": 99.4, "PBE0-D3(BJ)": 95.0, "r²SCAN-D4": 85.4, "CCSD(T)": 102.6, "range": "17.2 kJ/mol, 18% of their mean size", "signs": "agree"}, "of_which_zero_point_kJ_mol": -2.3, "entropy_at_298_K_J_mol_K": -128.2, "parting": ["Cl–H 1.53 Å, order 0.54"], "forming": ["Ir–Cl 2.56 Å, order 0.39", "Ir–H 1.75 Å, order 0.37"], "charge_on_the_first_reactants_atoms_e": 0.06, "structure_Å": "Ir 0.00 0.00 0.00; C -1.12 -1.72 -0.66; H -1.78 -1.36 -1.46; H -1.75 -2.12 0.15; C -0.22 -2.80 -1.19; H 0.34 -2.55 -2.10; C -0.06 -4.00 -0.63; H 0.63 -4.74 -1.06; H -0.60 -4.29 0.28; C 1.25 -1.27 0.90; O 1.89 -1.98 1.51; C -1.60 0.49 0.86; O -2.57 0.74 1.41; C 0.98 1.64 0.46; O 1.53 2.60 0.71; Cl 0.69 0.29 -2.45; H -0.45 0.72 -1.53"}]}], "rates": {"°C": [100, 200, 300, 400], "log10_rate_constant_cm3_per_molecule_and_s": {"ωB97M-V": [-26.9, -23.9, -21.9, -20.5], "PW6B95-D3(BJ)": [-26.9, -23.9, -21.9, -20.5], "PBE0-D3(BJ)": [-26.3, -23.4, -21.5, -20.2], "r²SCAN-D4": [-25.0, -22.4, -20.6, -19.4], "CCSD(T)": [-27.4, -24.3, -22.2, -20.7], "range": [2.4, 1.9, 1.6, 1.3]}, "ωB97M-V_log10_chance_per_collision": [-17.5, -14.6, -12.6, -11.2], "ωB97M-V_limited_at_300_°C_by": "a saddle", "ωB97M-V_tunnelling_factor_at_the_highest_saddle": [1.4, 1.2, 1.1, 1.1]}, "doubts": ["A single product has to lose its energy in collisions, so at a reactor's low pressure the rate can be far lower, or the product may fall apart in another way.", "Some of these results are doubtful; see the notes after them."], "notes_on_the_results": {"doubts": ["The product's values are for its lowest isomer, whose new ligands are 176° apart. The path may end in a higher isomer that has them side by side, and no way between the two was sought."]}, "run_times": ["search over shapes, conformers and spins, with the learned potential OrbMol-v2, 3 runs (2 to 17 atoms): 10 to 170 s each on 4 vCPUs (AMD EPYC).", "ωB97X-D3(BJ) relaxations and vibrations, and single points in four functionals, in PySCF, 2 runs (15 to 17 atoms): 1,408 to 2,989 s each on 8 vCPUs (AMD EPYC).", "ωB97X-D3(BJ) relaxations and vibrations, and single points in four functionals, in PySCF (2 atoms): 8 s on 4 vCPUs (AMD EPYC).", "search for a reaction's path, with the learned potential OrbMol-v2, 2 runs (17 atoms): 517 to 914 s each on 16 vCPUs (AMD EPYC).", "ωB97X-D3(BJ) saddle search and vibrations, and single points in four functionals, in PySCF (17 atoms): 1,552 s on 8 vCPUs (AMD EPYC).", "CCSD(T) in a triple-zeta basis, and MP2 in that and a quadruple-zeta one, in PySCF, 3 runs (15 to 17 atoms): 4,898 to 7,086 s each on 32 vCPUs (AMD EPYC).", "CCSD(T) in a triple-zeta basis, and MP2 in that and a quadruple-zeta one, in PySCF (2 atoms): 4 s on 4 vCPUs (AMD EPYC)."]}